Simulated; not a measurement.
{"formula": "Fr2PtO2", "space_group": "I4/mmm", "property": "relaxed structure and formation energy", "method": {"name": "r²SCAN+rVV10", "program": "dft", "known_error": "On compounds with a large volume per atom in our tests, it missed measured formation enthalpies by 0.06 eV per atom and volumes by 1.7% on average."}, "notes": ["A learned potential took the relaxation's first steps, and DFT finished it. No distortion of lower symmetry was looked for, except any that an order of spins or orbitals brings, so the crystal may be unstable against one.", "The values with spin–orbit coupling rest on a further run, with no atom moved and the spins started along c. All the others leave it out.", "The hull is built from a list of measured and predicted phases of these elements, in the same method. Most of those were relaxed by a learned potential and then loosely by DFT, which in a few left the potential's cell as it was.", "The formation energy is relative to bcc Fr (a calculated form, as the solid has never been made), fcc Pt and O₂ molecules.", "Our list of phases has no other structure of this formula, so none was compared.", "Nearly all the compounds of Fr from which the hull is built are copies of like elements' compounds, so a missing competing phase is likelier than usual.", "Francium has no stable isotope, so this crystal is radioactive.", "Its gap is called direct or indirect in the zone of the magnetic cell, which is twice as large as the crystal's primitive cell and folds its bands.", "Without a U, the gap in r²SCAN+rVV10 of a compound with moments on an open d shell can be several times too narrow.", "With spin–orbit coupling a gap in r²SCAN+rVV10 is usually too narrow, so it needn't be nearer the real one than the gap without.", "The magnetic orders were compared without spin–orbit coupling, which is strong on Pt, and can change which is lowest.", "r²SCAN+rVV10 can choose the wrong magnetic order, or give one to a crystal that really has none."], "values": {"formation_energy_eV_per_atom": -1.133, "energy_above_hull_meV_per_atom": 0, "band_gap_eV": 1.59, "gap_is_direct": false, "least_direct_gap_eV": 1.6, "density_g_per_cm3": 7.86, "volume_Å3_per_atom": 28.45, "magnetic_order": "antiferromagnetic", "kind_of_order_is_decided_in_this_method": true, "net_moment_μB_per_formula_unit": 0.0, "formation_energy_with_spin_orbit_eV_per_atom": -1.127, "band_gap_with_spin_orbit_eV": 1.18, "dimensions_of_bonding": 3, "is_polar": false, "nearest_neighbours_Å": {"Pt–O": 1.84, "Fr–O": 3.1}, "neighbours": {"Fr": "5 O (1 at 3.10 and 4 at 3.19 Å) [FrO₅ square pyramid]", "Pt": "2 O at 1.84 Å (180° apart)", "O": "1 Pt at 1.84 Å and 5 Fr (1 at 3.10 and 4 at 3.19 Å)"}, "shortest_distances_of_other_pairs_Å": {"Fr–Pt": 3.8}, "lowest_mixture_of_other_formulas": [{"formula": "Fr3Pt2O4", "space_group": "Cmcm", "share_of_atoms": 0.72, "formation_energy_eV_per_atom": -1.169, "structure_is_by_analogy": true}, {"formula": "Fr2O", "space_group": "R-3m", "share_of_atoms": 0.24, "formation_energy_eV_per_atom": -1.147, "structure_is_by_analogy": true}, {"formula": "Pt", "share_of_atoms": 0.04}], "energy_above_that_mixture_meV_per_atom": -16}, "structure": {"cell": {"a": 4.505, "c": 14.019}, "sites": [["Fr", "4e", 0, 0, 0.3524], ["Pt", "2a", 0, 0, 0], ["O", "4e", 0, 0, 0.1314]], "relaxed_in": "r²SCAN+rVV10", "before_relaxation": {"source": "a guess, made by putting other elements into another crystal's structure, with its cell estimated from like compounds, by learned potentials and a fit to DFT's volumes", "space_group": "I4/mmm", "cell": {"a": 4.536, "c": 13.977}, "sites": [["Fr", "4e", 0, 0, 0.3533], ["Pt", "2a", 0, 0, 0], ["O", "4e", 0, 0, 0.1341]]}}, "notes_on_the_results": {"notes": ["The relaxed crystal is itself among the listed phases, one built by analogy with a form of Cs₂NiO₂."]}, "run_times": {"relaxation_and_ground_state": ["The learned potential PET-MAD, first guess at the structure, which DFT may not use (5 atoms): 21 s on 4 vCPUs (AMD EPYC).", "r²SCAN+rVV10 single point, 10 runs: from 6 s (5 atoms, 36 k-points, light settings) to 51 s (5 atoms, 288 k-points, spin-polarised) on 4 vCPUs (Intel Xeon), summing to 4.0 min.", "r²SCAN+rVV10 single point (10 atoms, 144 k-points, spin-polarised): 36 s on 16 vCPUs (Intel Xeon).", "r²SCAN+rVV10 relaxation (5 atoms, 75 k-points, spin-polarised, 8 steps): 1.8 min on 4 vCPUs (Intel Xeon).", "r²SCAN+rVV10 single point with band energies, 2 runs (10 atoms, 144 k-points, spin-polarised): 30 s (bands at 56 k-points) and 59 s (bands at 86 k-points) on 16 vCPUs (Intel Xeon).", "r²SCAN+rVV10 single point with band energies (10 atoms, 25 k-points, bands at 11 k-points, spin-polarised): 67 s on 4 vCPUs (Intel Xeon).", "r²SCAN+rVV10+SOC single point with band energies, 2 runs (10 atoms, 25 k-points): 2.0 min (bands at 11 k-points) and 4.1 min (with a search for the band edges over many further k-points) on 16 vCPUs (Intel Xeon).", "Together these used 2.7 vCPU-hours."]}}